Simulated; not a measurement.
{"property": "how strain changes a point defect's energies", "host": "zinc-blende GaP", "formula": "GaP", "defect": "Hg on a site of Ga", "symbol": "Hg_Ga", "method": "Plane-wave PAW DFT, in a supercell of 256 sites with one k-point away from Γ, Gaussian smearing of 0.01 eV and no symmetry, at 0 K and without vibrations, dispersion or spin–orbit coupling. Each charge starts from its own lowest site, structure and spin, which a search of many sites, rebonded shapes and random moves had found in r²SCAN and HSE06, without strain. HSE06 relaxed the atoms to 0.005 eV/Å without strain, and to 0.01 at each strain of the series. DD-r²SCAN and r²SCAN each moved the atoms again, without strain. Each method has its own lattice and elastic constants, and its cutoff's middle is 390 eV in HSE06, 450 eV in DD-r²SCAN and 450 eV in r²SCAN. DD-r²SCAN is a dielectric-dependent global hybrid on r²SCAN, whose 10.7% of exact exchange is the inverse of r²SCAN's optical permittivity. G₀W₀ gives only the slope of the host's gap, on r²SCAN's orbitals and lattice and among 6×6×6 k-points. Each relaxed cell was searched for lower electronic states, with an open shell's net spin held. A strained one starts from the unstrained structure and magnetic order, so another form may come lower under strain. Dipoles come from the stress less the perfect supercell's, averaged over the defect's own symmetry. Charged formation energies have Kumagai and Oba's correction, with r²SCAN's static permittivity and its slope in the strain. Their dipoles take the band edge's own slope, in place of the program's estimated offset.", "known_error": "Against measurements, and as a share of their mean size, HSE06 missed the volumes of 12 dopants in Si, Ge, GaAs and diamond by 20% on average, the pressure shifts of 16 levels in Si, Ge, GaAs and InP by 19%, and the traceless dipoles of 6 defects in Si and diamond by 26%, with every clear sign right. Most of those levels' shifts are largely the band's own. No other host was checked, and so no oxide or nitride.", "definitions": "Strain and stress are positive in tension. The conventional cell's a lies along x and its b in the plane of x and y, and tensors are listed as xx, yy, zz, yz, xz and xy. The elastic dipole is minus the formation energy's slope in the strain, with the atoms' chemical potentials fixed. The relaxation volume is that energy's slope in the pressure, where 1 Å³ is 6.24 meV/GPa. It's the crystal's change of volume at a fixed number of sites. An atom's listed neighbours are only its nearest, and may leave out bonds that are over about a tenth longer. A charged defect's values depend on where its electrons go, and have the Fermi level tied to the valence band's top unless they name the conduction band. Where a strain splits either edge, dipoles and slopes take its mean, while the series takes the highest valence state and the lowest conduction one. Under biaxial strain the crystal is a film on the named plane with a free face, and under uniaxial stress a bar along the named direction with free sides, both by linear elasticity. Slopes are for the printed orientation under each equivalent plane or direction. The series takes at each sign the one that lowers the energy most, as if the defect could turn. Each charge is oriented and turned by itself, so the difference of two charges' printed slopes needn't be a level's.", "notes": [], "host_crystal": {"space_group": "F-43m", "a_b_c_Å": {"HSE06": [5.465, 5.465, 5.465], "DD-r²SCAN": [5.444, 5.444, 5.444], "r²SCAN": [5.452, 5.452, 5.452]}, "volume_per_atom_Å3": {"HSE06": 20.4, "DD-r²SCAN": 20.17, "r²SCAN": 20.26}, "bulk_modulus_GPa": {"HSE06": 88, "DD-r²SCAN": 91, "r²SCAN": 88}, "elastic_constants_in_HSE06_GPa": {"C11": 142, "C12": 61, "C44": 72}, "band_gap_eV": {"HSE06": 2.27, "DD-r²SCAN": 2.35, "r²SCAN": 1.85}, "gap_under_pressure_meV_per_GPa": {"HSE06": -20.1, "DD-r²SCAN": -17.8, "r²SCAN": -19.1, "G₀W₀": -13.3}, "dipole_to_add_per_unit_charge_for_the_conduction_band_in_HSE06_eV": [-1.8, -1.8, -1.8, 0.0, 0.0, 0.0]}, "states": [{"charge": 0, "net_spin_μB": 1, "structure_in_HSE06": {"point_group_within_0.04_Å": "3m", "in_words": "One Hg has 4 P at 2.48 to 2.59 Å, and lies on a site of Ga, which in the perfect crystal has 4 neighbours at a mean 2.37 Å. The largest moments, in μB, are 0.24 on P.", "nearest_atoms_Å": ["Hg 0.00 0.00 0.00", "P -1.39 -1.52 -1.39", "P 1.52 1.39 -1.39", "P -1.39 1.39 1.52", "P 1.49 -1.49 1.49"]}, "Bader_charges_and_volumes_in_HSE06": "Hg +0.18 e and 24.5 Å³; the perfect host's Ga +0.97 e and 14.6 Å³; the perfect host's P -0.97 e and 26.2 Å³", "elastic_dipole_eV": {"HSE06": [4.7, 4.7, 4.7, 2.2, -2.2, 2.2], "DD-r²SCAN": [4.8, 4.8, 4.8, 2.3, -2.3, 2.3], "r²SCAN": [4.6, 4.6, 4.6, 2.2, -2.2, 2.2]}, "relaxation_volume_Å3": {"HSE06": 8.5, "DD-r²SCAN": 8.4, "r²SCAN": 8.5}, "slopes_of_the_formation_energy": {"meV_per_%_of_biaxial_strain": {"(0 0 1), (0 1 0), (1 0 0)": {"HSE06": -53, "DD-r²SCAN": -54, "r²SCAN": -53}}, "meV_per_%_of_strain_under_uniaxial_stress": {"[1 1 0], [1 0 -1], [0 1 1]": {"HSE06": -48, "DD-r²SCAN": -50, "r²SCAN": -49}, "[1 -1 0], [0 1 -1], [1 0 1]": {"HSE06": -4, "DD-r²SCAN": -3, "r²SCAN": -3}}}}, {"charge": -1, "net_spin_μB": 0, "structure_in_HSE06": {"point_group_within_0.04_Å": "-43m", "in_words": "One Hg has 4 P at 2.49 to 2.50 Å, and lies on a site of Ga, which in the perfect crystal has 4 neighbours at a mean 2.37 Å.", "nearest_atoms_Å": ["Hg 0.00 0.00 0.00", "P 1.44 1.44 -1.44", "P 1.44 -1.44 1.44", "P -1.44 1.44 1.44", "P -1.44 -1.44 -1.44"]}, "Bader_charges_and_volumes_in_HSE06": "Hg +0.18 e and 24.3 Å³", "elastic_dipole_eV": {"HSE06": [4.5, 4.5, 4.5, 0.0, 0.0, 0.0], "DD-r²SCAN": [4.7, 4.7, 4.7, 0.0, 0.0, 0.0], "r²SCAN": [4.5, 4.5, 4.5, 0.0, 0.0, 0.0]}, "relaxation_volume_Å3": {"HSE06": 8.2, "DD-r²SCAN": 8.3, "r²SCAN": 8.3}, "relaxation_volume_with_the_Fermi_level_at_the_conduction_band_Å3": {"HSE06": 11.4, "DD-r²SCAN": 11.1, "r²SCAN": 11.4}, "slopes_of_the_formation_energy": {"meV_per_%_of_biaxial_strain": {"(0 0 1), (0 1 0), (1 0 0)": {"HSE06": -51, "DD-r²SCAN": -54, "r²SCAN": -52}}, "meV_per_%_of_strain_under_uniaxial_stress": {"[1 1 0], [1 -1 0], [1 0 -1], [0 1 1], [0 1 -1], [1 0 1]": {"HSE06": -25, "DD-r²SCAN": -26, "r²SCAN": -26}}}}], "levels": [{"transition": "(0/-1)", "above_the_valence_band_eV": {"HSE06": 0.14, "DD-r²SCAN": 0.2, "r²SCAN": 0.06}, "growth_of_its_distance_from_the_valence_band_meV_per_GPa": {"HSE06": -2, "DD-r²SCAN": -1, "r²SCAN": -1}, "growth_of_its_distance_from_the_conduction_band_meV_per_GPa": {"HSE06": -18, "DD-r²SCAN": -17, "r²SCAN": -18}}], "agreement_of_the_methods": "Each of the defect's volumes and slopes has 3 methods. Of the 8 that aren't close to zero, they agree on every sign, and their range is a median 3% of the largest size.", "series_in_HSE06": {"hydrostatic_pressure": {"volume_change_%": [-1.5, 0.0, 1.5], "pressure_GPa": [1.36, 0.0, -1.27], "band_gap_eV": [2.246, 2.271, 2.295], "charge_0": {"change_in_formation_energy_meV": [71, 0, -69], "mean_distance_from_Hg_to_its_4_nearest_P_Å": [2.493, 2.506, 2.519]}, "charge_-1": {"change_in_formation_energy_meV": [69, 0, -68], "mean_distance_from_Hg_to_its_4_nearest_P_Å": [2.483, 2.495, 2.507]}, "(0/-1)_above_the_valence_band_eV": [0.137, 0.138, 0.14]}, "biaxial_strain_on_(0 0 1)_unless_another_is_named": {"strain_%": [-2.0, -1.0, 0.0, 1.0, 2.0], "stress_GPa": [-3.21, -1.55, 0.0, 1.46, 2.82], "volume_change_per_unit_strain": 1.14, "band_gap_eV": [2.046, 2.16, 2.271, 2.114, 1.959], "rise_of_the_valence_top_beyond_its_mean_slope_meV": [81, 38, 0, 71, 139], "what_spin–orbit_coupling_would_add_to_that_rise_meV": [0, 0, 0, -18, -24], "charge_0": {"change_in_formation_energy_meV": [35, 27, 0, -84, -191], "mean_distance_from_Hg_to_its_4_nearest_P_Å": [2.483, 2.493, 2.506, 2.508, 2.518]}, "charge_-1": {"change_in_formation_energy_meV": [18, 12, 0, -124, -246], "mean_distance_from_Hg_to_its_4_nearest_P_Å": [2.478, 2.486, 2.495, 2.504, 2.514]}, "(0/-1)_above_the_valence_band_eV": [0.122, 0.124, 0.138, 0.099, 0.084]}, "uniaxial_stress_along_[1 1 0]_unless_another_is_named": {"strain_%": [-1.0, 0.0, 1.0], "stress_GPa": [-1.5, 0.0, 1.44], "volume_change_per_unit_strain": 0.56, "band_gap_eV": [2.175, 2.271, 2.183], "rise_of_the_valence_top_beyond_its_mean_slope_meV": [60, 0, 34], "what_spin–orbit_coupling_would_add_to_that_rise_meV": [-17, 0, -6], "charge_0": {"direction": ["[1 -1 0]", null, "[1 1 0]"], "change_in_formation_energy_meV": [-20, 0, -48], "mean_distance_from_Hg_to_its_4_nearest_P_Å": [2.498, 2.506, 2.511]}, "charge_-1": {"change_in_formation_energy_meV": [-36, 0, -60], "mean_distance_from_Hg_to_its_4_nearest_P_Å": [2.491, 2.495, 2.499]}, "(0/-1)_above_the_valence_band_eV": [0.122, 0.138, 0.127]}}, "run_times": ["HSE06 relaxation and search for lower states of the perfect supercell, in the DFT code (256 atoms): 56 s on one H200.", "HSE06 relaxation and search for lower states, in the DFT code, 2 runs (256 atoms): 60 to 73 s each on one H100.", "HSE06 relaxations and searches for lower states under strain of the perfect supercell, in the DFT code, 3 runs (256 atoms): 96 to 100 s each on one H200.", "HSE06 relaxations and searches for lower states under strain of the perfect supercell, in the DFT code (256 atoms): 179 s on one H100.", "HSE06 relaxations and searches for lower states under strain, in the DFT code, 2 runs (256 atoms): 418 to 524 s each on one H100.", "DD-r²SCAN relaxation and search for lower states of the perfect supercell, in the DFT code (256 atoms): 72 s on one H100.", "DD-r²SCAN relaxation and search for lower states, in the DFT code, 2 runs (256 atoms): 79 to 94 s each on one H100.", "r²SCAN relaxation and search for lower states of the perfect supercell, in the DFT code (256 atoms): 176 s on 32 vCPUs (AMD EPYC).", "r²SCAN relaxation and search for lower states, in the DFT code, 2 runs (256 atoms): 225 to 395 s each on 32 vCPUs (AMD EPYC 9755)."]}